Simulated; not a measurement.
{"material": "P6₃/mmc MoTe₂(0001) on Fd-3m ZnAl₂S₄(111)", "family": "junctions of semiconductors and insulators", "design": {"substrate": "ZnAl2S4", "film": "MoTe2", "fit": 1}, "method": "One abrupt interface between two stoichiometric slabs in vacuum, at 0 K, with the film strained to the substrate. Indices are on the axes of each space group's standard setting. Each crystal was relaxed beforehand in r²SCAN+rVV10 in VASP. The learned potential PET-MAD ranked its faces and endings, and with D3 chose the arrangement, and but for magnetic metals and some other magnets set the film's thinning and inner displacements and each slab's far face, which DFT holds as they are. r²SCAN+rVV10 in our DFT code (PAW, 480 eV, dipole correction) relaxed up to 6 Å on each side of the interface, and the same atoms of each slab alone, for up to three pairs of endings. The values are those of the pair with the highest work of separation less the cost of its two cuts, which is the potential's less what the bare slabs gain in DFT. Band edges are those of the unstrained bulk crystals in HSE06, plus any spin–orbit shift from r²SCAN in VASP, lined up by the atoms' potentials in each slab's middle, and followed to the interface along any field there.", "check_against_measurements": {"summary": "The valence offsets were compared with published measurements on 103 pairs, whatever face was measured, and the conduction offsets on 40, many of them derived from measured gaps. They were 0.91 and 0.93 eV off (root mean square). Half of the valence offsets were within 0.38 eV, but 19 missed by over 1 eV, and the worst by 3.9 eV. Sorted afterwards, those with a face that is said to be made neutral by a partly filled plane, or with a warning of a field, did no better than predicting no change, and those with a gap of over 6 eV were about 1.2 eV off. The work and the dipole are unchecked. About a fifth of the library was added after this comparison: most of its magnets, ordered alloys and semimetals, every crystal of over 24 atoms, and those with Pr, Nd or a noble gas.", "properties": {"valence offset": {"bar": "missed, with a mean error in a change of 0.92 eV, against a bar of 0.35 and 1.76 for predicting no change", "least_change_taken_as_resolved": "0.95 eV"}, "conduction offset": {"bar": "missed, with a mean error in a change of 0.70 eV, against a bar of 0.35 and 1.42 for predicting no change", "least_change_taken_as_resolved": "0.95 eV"}}}, "known_limit": "Our DFT code often warns that a k-mesh, which is shifted off Γ, lacks the crystal's symmetry. For 107 bulk crystals with that warning, the HSE06 gaps were within 0.1 eV of VASP's. Its effect on the slabs is untested.", "warnings": ["Nothing tests how far the two crystals would react in time, or whether this interface could be grown. Other faces, endings or oxygen contents can give very different values."], "caution": "Some of these results are doubtful; see the notes after them.", "substrate": {"formula": "ZnAl2S4", "space_group": "Fd-3m", "lattice_lengths_A": [9.982, 9.982, 9.982], "face": "(111)", "cells_in_the_ending": 2, "outer_planes_before_relaxing": "Al, Zn₂ at 0.7 Å, S₈ at 1.5 Å, Al₆ at 2.9 Å", "on_the_relaxed_bare_face": "each element's outermost atom lies at a depth of 0.0 Å for Al, 0.6 Å for Zn and 0.7 Å for S", "hse06_gap_eV": 3.41, "r2scan_rvv10_gap_without_spin_orbit_coupling_eV": 2.87, "spin_orbit_coupling_included": true, "bare_ionisation_energy_eV": 6.08, "bare_electron_affinity_eV": 2.66}, "film": {"formula": "MoTe2", "space_group": "P6_3/mmc", "lattice_lengths_A": [3.546, 3.546, 14.239], "face": "(0001)", "cells_in_the_ending": 1, "outer_planes_before_relaxing": "Te, Mo at 1.8 Å", "on_the_relaxed_bare_face": "each element's outermost atom lies at a depth of 0.0 Å for Te and 1.8 Å for Mo", "note": "The lattice lengths are the unstrained crystal's, and the bare levels the strained film's.", "hse06_gap_eV": 1.21, "r2scan_rvv10_gap_without_spin_orbit_coupling_eV": 0.9, "spin_orbit_coupling_included": true, "bare_ionisation_energy_eV": 5.12, "bare_electron_affinity_eV": 3.91}, "fit": "8 cells of MoTe₂(0001) on 2 of ZnAl₂S₄(111), with [11-20] along [1-10], in 86.3 Å² and 208 atoms; the film is strained by −0.5% and −0.5% in the plane and +0.5% along its normal", "values": {"valence_offset_eV": 0.17, "conduction_offset_eV": -2.04, "work_of_separation_J_per_m2": 0.65, "shortest_distance_across_A": 2.87, "interface_dipole_eV": -0.79, "alignment": "straddling (type I), with the lower conduction edge in MoTe₂ and the higher valence edge in MoTe₂"}, "standard_errors": {}, "definitions": {"valence_offset_eV": "The film's valence edge less the substrate's.", "conduction_offset_eV": "The film's conduction edge less the substrate's.", "work_of_separation_J_per_m2": "The energy to part the interface into two relaxed slabs, with the film still strained.", "shortest_distance_across_A": "The shortest distance between an atom of the substrate and one of the film.", "interface_dipole_eV": "How far joining raises the film's levels against the substrate's, from where a common vacuum level puts them."}, "search": ["the learned potential PET-MAD, with D3's dispersion, relaxed 32 placings, and has a work of separation of 0.74 J/m² for this one", "ZnAl₂S₄(111) is made neutral by a partly filled outer plane, and ends, before relaxing and in 2 cells of its face, in Al, Zn₂ at 0.7 Å, S₈ at 1.5 Å, Al₆ at 2.9 Å", "MoTe₂ ends, before relaxing and in one cell of its face, in Te, Mo at 1.8 Å"], "other_endings": [], "bonding": "shortest distance across 2.87 Å (Te–Zn, the film's atom first); contacts within 1.17 times their covalent radii and 0.7 Å of both atoms' shortest: Te–Zn 1.2 per nm² at 2.87 Å, Te–Al 3.5 per nm² at 2.94–2.95 Å", "structure": {"cell_A": [[-3.529, 6.113, 0.0], [-10.587, -6.113, 0.0], [0.0, 0.0, 64.0]], "symbols": "Al Zn Zn S S S S S S S S Al Al Al Al Al Al S S S S S S S S Zn Zn Al Al Zn Zn S S S S S S S S Al Al Al Al Al Al S S S S S S S S Zn Zn Al Al Zn Zn S S S S S S S S Al Al Al Al Al Al S S S S S S S S Zn Zn Al Al Zn Zn S S S S S S S S Al Al Al Al Al Al S S S S S S S S Zn Zn Al Te Mo Te Te Mo Te Te Mo Te Te Mo Te Te Mo Te Te Mo Te Te Mo Te Te Mo Te Te Mo Te Te Mo Te Te Mo Te Te Mo Te Te Mo Te Te Mo Te Te Mo Te Te Mo Te Te Mo Te Te Mo Te Te Mo Te Te Mo Te Te Mo Te Te Mo Te Te Mo Te Te Mo Te Te Mo Te Te Mo Te Te Mo Te Te Mo Te Te Mo Te Te Mo Te Te Mo Te Te Mo Te", "substrate_atoms": 112, "positions_from_the_learned_potential_A": [[-7.09, 4.05, 7.44], [-10.84, 1.89, 8.3], [-3.34, 2.14, 8.08], [-8.98, -2.91, 8.21], [-8.78, 3.07, 8.33], [-10.54, -0.21, 8.21], [-5.38, 3.07, 8.32], [-12.11, -2.92, 8.16], [-3.55, -0.08, 8.32], [-3.55, 6.1, 8.38], [-7.03, 0.0, 8.43], [-5.42, -0.99, 9.79], [-5.15, 5.18, 9.78], [-7.1, 1.9, 9.79], [-12.31, -1.0, 9.56], [-8.85, -1.03, 9.6], [-10.55, -4.05, 9.56], [-7.05, 4.08, 10.93], [-10.59, -2.04, 10.96], [-8.73, 0.92, 11.13], [-12.49, 0.94, 11.07], [-7.09, -1.91, 11.13], [-1.63, 0.99, 11.1], [-5.39, 0.96, 11.14], [-3.49, 4.2, 11.1], [-7.12, -4.11, 11.89], [-3.49, 2.06, 11.9], [-0.0, 0.0, 12.58], [-7.06, 0.0, 12.58], [-3.53, -2.04, 13.3], [-10.59, -2.04, 13.3], [-5.42, -0.94, 14.07], [-1.63, -0.94, 14.07], [-7.06, 1.89, 14.07], [-12.48, -0.94, 14.07], [-8.69, -0.94, 14.07], [-10.59, -4.22, 14.07], [-7.06, -4.08, 14.18], [-3.53, 2.04, 14.18], [-1.76, 1.02, 15.46], [-8.82, -5.09, 15.46], [-3.53, 4.08, 15.46], [-8.82, 1.02, 15.46], [-5.29, 1.02, 15.46], [-7.06, -2.04, 15.46], [-0.0, 0.0, 16.74], [-7.06, 0.0, 16.74], [-5.16, 2.98, 16.85], [-5.42, -3.13, 16.85], [-3.53, 0.15, 16.85], [-8.69, -3.13, 16.85], [-1.89, 2.98, 16.85], [-10.59, 0.15, 16.85], [-3.53, -2.04, 17.62], [-10.59, -2.04, 17.62], [-7.06, -4.08, 18.34], [-3.53, 2.04, 18.34], [-0.0, 0.0, 19.06], [-7.06, 0.0, 19.06], [-1.89, 1.09, 19.84], [-8.69, -5.02, 19.84], [-3.53, 3.93, 19.84], [-8.95, 1.09, 19.84], [-5.16, 1.09, 19.84], [-7.06, -2.19, 19.84], [-3.53, -2.04, 19.94], [-10.59, -2.04, 19.94], [-8.82, -3.06, 21.23], [-5.29, -3.06, 21.23], [-10.59, 0.0, 21.23], [-5.29, 3.06, 21.23], [-1.76, 3.06, 21.23], [-3.53, -0.0, 21.23], [-7.06, -4.08, 22.51], [-3.53, 2.04, 22.51], [-12.22, -1.09, 22.61], [-1.89, -1.09, 22.61], [-10.59, -3.93, 22.61], [-5.16, -1.09, 22.61], [-8.95, -1.09, 22.61], [-7.06, 2.19, 22.61], [-0.0, 0.0, 23.39], [-7.06, 0.0, 23.39], [-3.53, -2.04, 24.11], [-10.59, -2.04, 24.11], [-7.09, -4.09, 24.81], [-3.49, 2.06, 24.82], [-8.97, -3.01, 25.58], [-5.19, -2.99, 25.54], [-10.63, -0.14, 25.58], [-5.4, 3.15, 25.57], [-12.22, -2.97, 25.61], [-3.5, -0.13, 25.57], [-10.59, -6.11, 25.73], [-7.07, -0.0, 25.7], [-5.21, -1.05, 26.91], [-1.76, -1.01, 27.09], [-7.05, 2.13, 26.91], [-12.37, -1.03, 27.1], [-8.93, -1.07, 26.92], [-10.61, -4.07, 27.1], [-3.56, -2.05, 28.26], [-10.57, -2.02, 28.31], [-8.72, 0.97, 28.29], [-8.99, -5.18, 28.45], [-7.05, -1.91, 28.3], [-1.62, 0.91, 28.45], [-5.41, 0.96, 28.29], [-3.56, 4.27, 28.45], [-7.14, -4.11, 28.84], [-3.43, 2.11, 28.48], [-7.06, 0.01, 29.52], [-3.58, 4.1, 56.56], [-3.58, 2.07, 54.77], [-3.58, 4.1, 52.97], [-3.58, 2.07, 49.48], [-3.58, 4.11, 47.68], [-3.58, 2.07, 45.88], [-3.59, 4.11, 42.33], [-3.59, 2.07, 40.52], [-3.59, 4.11, 38.72], [-3.54, 2.07, 35.22], [-3.55, 4.1, 33.41], [-3.55, 2.06, 31.63], [-5.35, 1.05, 56.56], [-5.35, -0.99, 54.77], [-5.35, 1.05, 52.97], [-5.34, -0.98, 49.48], [-5.34, 1.05, 47.68], [-5.34, -0.98, 45.88], [-5.35, 1.06, 42.33], [-5.35, -0.98, 40.52], [-5.35, 1.06, 38.72], [-5.3, -1.0, 35.23], [-5.31, 1.04, 33.44], [-5.32, -0.98, 31.64], [-1.82, 1.05, 56.56], [-1.82, -0.99, 54.77], [-1.82, 1.05, 52.97], [-1.82, -0.98, 49.48], [-1.82, 1.05, 47.68], [-1.81, -0.98, 45.88], [-1.82, 1.06, 42.33], [-1.82, -0.98, 40.52], [-1.82, 1.06, 38.72], [-1.78, -1.0, 35.21], [-1.78, 1.04, 33.41], [-1.78, -1.0, 31.61], [-3.58, -2.01, 56.56], [-7.11, 2.07, 54.77], [-3.58, -2.01, 52.97], [-7.11, 2.07, 49.48], [-3.58, -2.0, 47.68], [-7.11, 2.07, 45.88], [-3.59, -2.0, 42.33], [-7.12, 2.07, 40.52], [-3.59, -2.0, 38.72], [-7.07, 2.07, 35.23], [-3.53, -2.01, 33.43], [-7.06, 2.04, 31.63], [-8.88, 1.05, 56.56], [-8.88, -0.99, 54.77], [-8.88, 1.05, 52.97], [-8.87, -0.98, 49.48], [-8.87, 1.05, 47.68], [-8.87, -0.98, 45.88], [-8.88, 1.06, 42.33], [-8.88, -0.98, 40.52], [-8.88, 1.06, 38.72], [-8.85, -1.0, 35.23], [-8.82, 1.04, 33.44], [-8.82, -0.99, 31.63], [-10.64, -2.01, 56.56], [-10.64, -4.05, 54.77], [-10.64, -2.01, 52.97], [-10.64, -4.04, 49.48], [-10.64, -2.0, 47.68], [-10.64, -4.04, 45.88], [-10.64, -2.0, 42.33], [-10.64, -4.04, 40.52], [-10.65, -2.0, 38.72], [-10.61, -4.05, 35.21], [-10.62, -2.02, 33.42], [-10.62, -4.05, 31.6], [-7.11, -2.01, 56.56], [-7.11, -4.05, 54.77], [-7.11, -2.01, 52.97], [-7.11, -4.04, 49.48], [-7.11, -2.0, 47.68], [-7.11, -4.04, 45.88], [-7.12, -2.0, 42.33], [-7.12, -4.04, 40.52], [-7.12, -2.0, 38.72], [-7.08, -4.06, 35.22], [-7.07, -2.0, 33.44], [-7.07, -4.05, 31.67], [-8.88, -5.07, 56.56], [-12.4, -0.99, 54.77], [-8.88, -5.07, 52.97], [-12.4, -0.98, 49.48], [-8.87, -5.06, 47.68], [-12.4, -0.98, 45.88], [-8.88, -5.06, 42.33], [-12.41, -0.98, 40.52], [-8.88, -5.06, 38.72], [-12.37, -1.0, 35.21], [-8.86, -5.08, 33.41], [-12.37, -1.01, 31.6]], "relaxed_positions_A": [[-7.09, 4.05, 7.44], [-10.84, 1.89, 8.3], [-3.34, 2.14, 8.08], [-8.98, -2.91, 8.21], [-8.78, 3.07, 8.33], [-10.54, -0.21, 8.21], [-5.38, 3.07, 8.32], [-12.11, -2.92, 8.16], [-3.55, -0.08, 8.32], [-3.55, 6.1, 8.38], [-7.03, 0.0, 8.43], [-5.42, -0.99, 9.79], [-5.15, 5.18, 9.78], [-7.1, 1.9, 9.79], [-12.31, -1.0, 9.56], [-8.85, -1.03, 9.6], [-10.55, -4.05, 9.56], [-7.05, 4.08, 10.93], [-10.59, -2.04, 10.96], [-8.73, 0.92, 11.13], [-12.49, 0.94, 11.07], [-7.09, -1.91, 11.13], [-1.63, 0.99, 11.1], [-5.39, 0.96, 11.14], [-3.49, 4.2, 11.1], [-7.12, -4.11, 11.89], [-3.49, 2.06, 11.9], [0.0, 0.0, 12.58], [-7.06, 0.0, 12.58], [-3.53, -2.04, 13.3], [-10.59, -2.04, 13.3], [-5.42, -0.94, 14.07], [-1.63, -0.94, 14.07], [-7.06, 1.89, 14.07], [-12.48, -0.94, 14.07], [-8.69, -0.94, 14.07], [-10.59, -4.22, 14.07], [-7.06, -4.08, 14.18], [-3.53, 2.04, 14.18], [-1.76, 1.02, 15.46], [-8.82, -5.09, 15.46], [-3.53, 4.08, 15.46], [-8.82, 1.02, 15.46], [-5.29, 1.02, 15.46], [-7.06, -2.04, 15.46], [0.0, 0.0, 16.74], [-7.06, 0.0, 16.74], [-5.16, 2.98, 16.85], [-5.42, -3.13, 16.85], [-3.53, 0.15, 16.85], [-8.69, -3.13, 16.85], [-1.89, 2.98, 16.85], [-10.59, 0.15, 16.85], [-3.53, -2.04, 17.62], [-10.59, -2.04, 17.62], [-7.06, -4.08, 18.34], [-3.53, 2.04, 18.34], [0.0, 0.0, 19.06], [-7.06, 0.0, 19.06], [-1.89, 1.09, 19.84], [-8.69, -5.02, 19.84], [-3.53, 3.93, 19.84], [-8.95, 1.09, 19.84], [-5.16, 1.09, 19.84], [-7.06, -2.19, 19.84], [-3.53, -2.04, 19.94], [-10.59, -2.04, 19.94], [-8.82, -3.06, 21.23], [-5.29, -3.06, 21.23], [-10.59, 0.0, 21.23], [-5.29, 3.06, 21.23], [-1.76, 3.06, 21.23], [-3.53, 0.0, 21.23], [-7.06, -4.08, 22.51], [-3.53, 2.04, 22.51], [-12.22, -1.09, 22.61], [-1.89, -1.09, 22.61], [-10.59, -3.93, 22.61], [-5.16, -1.09, 22.61], [-8.95, -1.09, 22.61], [-7.06, 2.19, 22.61], [0.0, 0.0, 23.39], [-7.06, 0.0, 23.39], [-3.53, -2.04, 24.11], [-10.59, -2.04, 24.11], [-7.1, -4.09, 24.8], [-3.5, 2.06, 24.81], [-8.97, -3.01, 25.59], [-5.19, -2.99, 25.56], [-10.62, -0.14, 25.59], [-5.4, 3.16, 25.59], [-12.22, -2.98, 25.63], [-3.5, -0.14, 25.58], [-10.59, -6.11, 25.75], [-7.07, -0.0, 25.72], [-5.21, -1.04, 26.92], [-1.76, -1.01, 27.09], [-7.05, 2.13, 26.92], [-12.37, -1.03, 27.11], [-8.93, -1.07, 26.92], [-10.61, -4.07, 27.11], [-3.57, -2.05, 28.3], [-10.57, -2.02, 28.34], [-8.72, 0.97, 28.32], [-9.0, -5.19, 28.47], [-7.06, -1.91, 28.32], [-1.62, 0.91, 28.48], [-5.4, 0.96, 28.32], [-3.56, 4.27, 28.48], [-7.14, -4.11, 28.79], [-3.42, 2.11, 28.4], [-7.06, 0.01, 29.5], [-3.54, 4.09, 56.57], [-3.54, 2.05, 54.78], [-3.54, 4.09, 52.98], [-3.54, 2.06, 49.49], [-3.54, 4.1, 47.69], [-3.54, 2.06, 45.89], [-3.54, 4.1, 42.34], [-3.54, 2.06, 40.54], [-3.54, 4.1, 38.74], [-3.52, 2.07, 35.21], [-3.55, 4.1, 33.39], [-3.54, 2.05, 31.62], [-5.3, 1.03, 56.57], [-5.3, -1.0, 54.78], [-5.3, 1.03, 52.98], [-5.3, -1.0, 49.49], [-5.3, 1.04, 47.69], [-5.3, -1.0, 45.89], [-5.31, 1.04, 42.34], [-5.31, -1.0, 40.54], [-5.31, 1.04, 38.74], [-5.28, -1.0, 35.23], [-5.3, 1.04, 33.45], [-5.32, -0.98, 31.65], [-1.77, 1.03, 56.57], [-1.77, -1.0, 54.78], [-1.77, 1.03, 52.98], [-1.77, -1.0, 49.49], [-1.77, 1.04, 47.69], [-1.77, -1.0, 45.89], [-1.78, 1.04, 42.34], [-1.78, -1.0, 40.54], [-1.78, 1.04, 38.74], [-1.77, -0.99, 35.21], [-1.77, 1.03, 33.39], [-1.77, -1.0, 31.57], [-3.54, -2.02, 56.57], [-7.07, 2.05, 54.78], [-3.54, -2.02, 52.98], [-7.07, 2.06, 49.49], [-3.54, -2.02, 47.69], [-7.06, 2.06, 45.89], [-3.54, -2.01, 42.34], [-7.07, 2.06, 40.54], [-3.54, -2.01, 38.74], [-7.06, 2.08, 35.24], [-3.52, -2.01, 33.41], [-7.06, 2.03, 31.64], [-8.83, 1.03, 56.57], [-8.83, -1.0, 54.78], [-8.83, 1.03, 52.98], [-8.83, -1.0, 49.49], [-8.83, 1.04, 47.69], [-8.83, -1.0, 45.89], [-8.84, 1.04, 42.34], [-8.84, -1.0, 40.54], [-8.84, 1.04, 38.74], [-8.85, -1.01, 35.23], [-8.82, 1.05, 33.45], [-8.81, -0.98, 31.65], [-10.6, -2.02, 56.57], [-10.6, -4.06, 54.78], [-10.6, -2.02, 52.98], [-10.59, -4.05, 49.49], [-10.59, -2.02, 47.69], [-10.59, -4.05, 45.89], [-10.6, -2.01, 42.34], [-10.6, -4.05, 40.54], [-10.6, -2.01, 38.74], [-10.61, -4.06, 35.2], [-10.61, -2.03, 33.41], [-10.61, -4.06, 31.57], [-7.07, -2.02, 56.57], [-7.07, -4.06, 54.78], [-7.07, -2.02, 52.98], [-7.07, -4.05, 49.49], [-7.07, -2.02, 47.69], [-7.06, -4.05, 45.89], [-7.07, -2.01, 42.34], [-7.07, -4.05, 40.54], [-7.07, -2.01, 38.74], [-7.09, -4.07, 35.23], [-7.06, -2.01, 33.45], [-7.06, -4.05, 31.67], [-8.83, -5.08, 56.57], [-12.36, -1.0, 54.78], [-8.83, -5.08, 52.98], [-12.36, -1.0, 49.49], [-8.83, -5.07, 47.69], [-12.36, -1.0, 45.89], [-8.84, -5.07, 42.34], [-12.37, -1.0, 40.54], [-8.84, -5.07, 38.74], [-12.37, -1.01, 35.2], [-8.85, -5.09, 33.4], [-12.37, -1.01, 31.57]], "largest_force_eV_per_A": 0.018}, "notes_on_the_results": {"warnings": ["Alone, the slab of ZnAl₂S₄ has states deep in its gap, as a face that isn't fully reconstructed does. Its bare levels, the dipole and the work may therefore be far from a real surface's, and so may the line-up where the crystals hardly bond."]}, "run_times": ["structure search with the learned potential PET-MAD and D3 (208 atoms): 384 s on 16 vCPUs (AMD EPYC).", "r²SCAN+rVV10 potentials and edges of a bulk crystal in our DFT code, 2 runs (6 to 14 atoms): 4 to 11 s each on 16 vCPUs (AMD EPYC, Intel Xeon).", "HSE06 band edges of a bulk crystal in our DFT code, 2 runs (6 to 14 atoms): 12 to 31 s each on 16 vCPUs (AMD EPYC, Intel Xeon).", "r²SCAN+rVV10 relaxation of a slab in our DFT code, 3 runs (96 to 208 atoms): 81 to 1,322 s each on 16 vCPUs (AMD EPYC, Intel Xeon).", "r²SCAN+rVV10 single point of a slab in our DFT code, 3 runs (96 to 208 atoms): 82 to 650 s each on 16 vCPUs (AMD EPYC, Intel Xeon)."]}